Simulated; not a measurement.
{"formula": "Sc5Rh6Au", "space_group": "Immm", "property": "plasma frequency and Fermi velocity", "method": {"name": "r²SCAN", "program": "The DFT code and BoltzTraP2 26.3.1", "known_error": "In our tests on 28 metals, its plasma frequencies missed the measured ones by 13% in the median and were mostly too high, most of all in the magnets Fe and FeSn, at 1.7 and 2.6 times the measured."}, "notes": ["BoltzTraP2 interpolated the bands from 454 irreducible k-points. The sums over the Fermi surface are at 300 K, without spin–orbit coupling. The plasma frequency is Drude's, unscreened. All electrons are taken to have one mean free path λ, which isn't calculated. Correlations that make electrons heavier are left out."], "values": {"plasma_frequency_eV": 3.99, "rms_fermi_velocity_1e5_m_per_s": 5.51, "resistivity_times_mean_free_path_1e-16_ohm_m2": 18.4, "lowest_plasma_frequency_eV": 3.69, "highest_plasma_frequency_eV": 4.15, "resistivity_times_mean_free_path_along_best_axis_1e-16_ohm_m2": 16.3, "resistivity_times_mean_free_path_along_worst_axis_1e-16_ohm_m2": 21.6}, "structure": {"cell": {"a": 4.458, "b": 6.526, "c": 13.378}, "sites": [["Sc", "2a", 0, 0, 0], ["Sc", "4i", 0, 0, 0.3502], ["Sc", "4j", 0.5, 0, 0.1736], ["Rh", "4h", 0, 0.272, 0.5], ["Rh", "8l", 0, 0.2419, 0.1694], ["Au", "2d", 0.5, 0, 0.5]], "relaxed_in": "r²SCAN", "starting_structure": "a guess, made by putting other elements into another crystal's structure, and relaxing or resizing it with learned potentials"}, "ground_state": {"method": "r²SCAN", "program": "dft", "energy_above_hull_meV_per_atom": 0, "magnetic_order": "none"}, "notes_on_the_results": {"notes": ["The plasma frequency is 4.15 eV along a, 4.12 along b and 3.69 along c, with a root mean square of 3.99. On their own k-mesh, these sums have 0.33 states per eV and atom at the Fermi level.", "The resistivity times λ is 16.3 × 10⁻¹⁶ Ω m² along a, 17.9 along b and 21.6 along c, with a harmonic mean of 18.4."]}, "run_times": {"this_property": ["r²SCAN single point with band energies, 5 runs (12 atoms, 243 k-points): from 10 s (bands at 77 k-points) to 27 s (bands at 320 k-points) on 16 vCPUs (AMD EPYC), summing to 92 s.", "BoltzTraP2, band interpolation and Boltzmann transport, 3 runs (12 atoms): from 6 s (7 bands, 77 irreducible k-points) to 7 s (8 bands, 188 irreducible k-points) on 4 vCPUs (AMD EPYC), summing to 19 s.", "Together these used 26 vCPU-minutes."]}}